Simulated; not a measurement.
{"material": "Fm-3m Cs₂PtCl₆(111) on P6₃/mmc MoTe₂(0001)", "family": "junctions of semiconductors and insulators", "design": {"substrate": "MoTe2", "film": "Cs2PtCl6", "fit": 1}, "method": "One abrupt interface between two stoichiometric slabs in vacuum, at 0 K, with the film strained to the substrate. Indices are on the axes of each space group's standard setting. Each crystal was relaxed beforehand in r²SCAN+rVV10 in VASP. The learned potential PET-MAD ranked its faces and endings, and with D3 chose the arrangement, and but for magnetic metals and some other magnets set the film's thinning and inner displacements and each slab's far face, which DFT holds as they are. r²SCAN+rVV10 in our DFT code (PAW, 480 eV, dipole correction) relaxed up to 6 Å on each side of the interface, and the same atoms of each slab alone, for up to three pairs of endings. The values are those of the pair with the highest work of separation less the cost of its two cuts, which is the potential's less what the bare slabs gain in DFT. Band edges are those of the unstrained bulk crystals in HSE06, plus any spin–orbit shift from r²SCAN in VASP, lined up by the atoms' potentials in each slab's middle, and followed to the interface along any field there.", "check_against_measurements": {"summary": "The valence offsets were compared with published measurements on 103 pairs, whatever face was measured, and the conduction offsets on 40, many of them derived from measured gaps. They were 0.91 and 0.93 eV off (root mean square). Half of the valence offsets were within 0.38 eV, but 19 missed by over 1 eV, and the worst by 3.9 eV. Sorted afterwards, those with a face that is said to be made neutral by a partly filled plane, or with a warning of a field, did no better than predicting no change, and those with a gap of over 6 eV were about 1.2 eV off. The work and the dipole are unchecked. About a fifth of the library was added after this comparison: most of its magnets, ordered alloys and semimetals, every crystal of over 24 atoms, and those with Pr, Nd or a noble gas.", "properties": {"valence offset": {"bar": "missed, with a mean error in a change of 0.92 eV, against a bar of 0.35 and 1.76 for predicting no change", "least_change_taken_as_resolved": "0.95 eV"}, "conduction offset": {"bar": "missed, with a mean error in a change of 0.70 eV, against a bar of 0.35 and 1.42 for predicting no change", "least_change_taken_as_resolved": "0.95 eV"}}}, "known_limit": "Our DFT code often warns that a k-mesh, which is shifted off Γ, lacks the crystal's symmetry. For 107 bulk crystals with that warning, the HSE06 gaps were within 0.1 eV of VASP's. Its effect on the slabs is untested.", "warnings": ["Nothing tests how far the two crystals would react in time, or whether this interface could be grown. Other faces, endings or oxygen contents can give very different values."], "substrate": {"formula": "MoTe2", "space_group": "P6_3/mmc", "lattice_lengths_A": [3.546, 3.546, 14.239], "face": "(0001)", "cells_in_the_ending": 1, "outer_planes_before_relaxing": "Te, Mo at 1.8 Å", "on_the_relaxed_bare_face": "each element's outermost atom lies at a depth of 0.0 Å for Te and 1.8 Å for Mo", "hse06_gap_eV": 1.21, "r2scan_rvv10_gap_without_spin_orbit_coupling_eV": 0.9, "spin_orbit_coupling_included": true, "bare_ionisation_energy_eV": 5.14, "bare_electron_affinity_eV": 3.93}, "film": {"formula": "Cs2PtCl6", "space_group": "Fm-3m", "lattice_lengths_A": [10.153, 10.153, 10.153], "face": "(111)", "cells_in_the_ending": 1, "outer_planes_before_relaxing": "CsCl₃, Pt at 1.5 Å, CsCl₃ at 2.8 Å", "on_the_relaxed_bare_face": "each element's outermost atom lies at a depth of 0.0 Å for Cs, 0.1 Å for Cl and 1.4 Å for Pt", "note": "The lattice lengths are the unstrained crystal's, and the bare levels the strained film's.", "hse06_gap_eV": 3.15, "r2scan_rvv10_gap_without_spin_orbit_coupling_eV": 2.18, "spin_orbit_coupling_included": true, "bare_ionisation_energy_eV": 7.24, "bare_electron_affinity_eV": 4.09}, "fit": "1 cell of Cs₂PtCl₆(111) on 4 of MoTe₂(0001), with [01-1] along [11-20], in 43.6 Å² and 84 atoms; the film is strained by −1.2% and −1.2% in the plane and +0.9% along its normal", "values": {"valence_offset_eV": -2.32, "conduction_offset_eV": -0.37, "work_of_separation_J_per_m2": 0.27, "shortest_distance_across_A": 3.87, "interface_dipole_eV": -0.22, "alignment": "staggered (type II), with the lower conduction edge in Cs₂PtCl₆ and the higher valence edge in MoTe₂"}, "standard_errors": {}, "definitions": {"valence_offset_eV": "The film's valence edge less the substrate's.", "conduction_offset_eV": "The film's conduction edge less the substrate's.", "work_of_separation_J_per_m2": "The energy to part the interface into two relaxed slabs, with the film still strained.", "shortest_distance_across_A": "The shortest distance between an atom of the substrate and one of the film.", "interface_dipole_eV": "How far joining raises the film's levels against the substrate's, from where a common vacuum level puts them."}, "search": ["the learned potential PET-MAD, with D3's dispersion, relaxed 32 placings, and has a work of separation of 0.35 J/m² for this one", "MoTe₂ ends, before relaxing and in one cell of its face, in Te, Mo at 1.8 Å", "Cs₂PtCl₆ ends, before relaxing and in one cell of its face, in CsCl₃, Pt at 1.5 Å, CsCl₃ at 2.8 Å"], "other_endings": [], "bonding": "shortest distance across 3.87 Å (Cl–Te, the film's atom first); contacts within 1.17 times their covalent radii and 0.7 Å of both atoms' shortest: Cs–Te 6.9 per nm² at 3.99–4.00 Å", "structure": {"cell_A": [[7.092, 0.0, 0.0], [-3.546, 6.142, 0.0], [0.0, 0.0, 64.0]], "symbols": "Te Mo Te Te Mo Te Te Mo Te Te Mo Te Te Mo Te Te Mo Te Te Mo Te Te Mo Te Te Mo Te Te Mo Te Te Mo Te Te Mo Te Te Mo Te Te Mo Te Te Mo Te Te Mo Te Cs Cl Cl Cl Pt Cl Cl Cl Cs Cs Cl Cl Cl Pt Cl Cl Cl Cs Cs Cl Cl Cl Pt Cl Cl Cl Cs Cs Cl Cl Cl Pt Cl Cl Cl Cs", "substrate_atoms": 48, "positions_from_the_learned_potential_A": [[1.77, 1.02, 7.64], [-0.01, 2.05, 9.43], [1.77, 1.02, 11.22], [0.0, 2.05, 14.7], [1.77, 1.02, 16.49], [0.0, 2.05, 18.29], [1.77, 1.02, 21.82], [0.0, 2.05, 23.61], [1.77, 1.02, 25.41], [0.01, 2.03, 28.89], [1.78, 1.01, 30.68], [0.01, 2.03, 32.48], [-0.0, 4.09, 7.64], [-1.78, 5.12, 9.43], [-0.01, 4.09, 11.22], [-1.77, 5.12, 14.7], [0.0, 4.09, 16.49], [-1.77, 5.12, 18.29], [0.0, 4.09, 21.82], [-1.77, 5.12, 23.61], [0.0, 4.09, 25.41], [-1.77, 5.1, 28.89], [0.01, 4.08, 30.68], [-1.77, 5.1, 32.47], [5.31, 1.02, 7.64], [3.54, 2.05, 9.43], [5.31, 1.02, 11.22], [3.55, 2.05, 14.7], [5.32, 1.02, 16.49], [3.55, 2.05, 18.29], [5.32, 1.02, 21.82], [3.55, 2.05, 23.61], [5.32, 1.02, 25.41], [3.55, 2.03, 28.89], [5.33, 1.01, 30.68], [3.56, 2.03, 32.47], [3.54, 4.09, 7.64], [1.77, 5.12, 9.43], [3.54, 4.09, 11.22], [1.77, 5.12, 14.7], [3.55, 4.09, 16.49], [1.77, 5.12, 18.29], [3.55, 4.09, 21.82], [1.77, 5.12, 23.61], [3.55, 4.09, 25.41], [1.78, 5.1, 28.89], [3.55, 4.08, 30.68], [1.78, 5.1, 32.47], [3.55, 4.09, 56.36], [0.0, 3.95, 56.27], [5.44, 1.09, 56.27], [1.65, 1.09, 56.27], [0.0, 2.04, 54.92], [-0.0, 0.14, 53.56], [1.65, 2.99, 53.56], [-1.65, 2.99, 53.56], [0.0, 6.14, 53.4], [-0.0, 2.04, 50.46], [3.54, 1.89, 50.34], [-1.64, 5.18, 50.34], [1.64, 5.18, 50.34], [-0.0, 6.13, 48.98], [0.0, 4.23, 47.62], [5.19, 0.94, 47.62], [1.9, 0.94, 47.62], [3.55, 4.09, 47.49], [-0.0, 6.13, 44.55], [3.54, 5.99, 44.42], [1.9, 3.13, 44.42], [5.19, 3.13, 44.42], [3.54, 4.09, 43.06], [3.55, 2.18, 41.7], [-1.9, 5.04, 41.7], [1.9, 5.04, 41.7], [0.0, 2.04, 41.57], [3.56, 4.1, 38.68], [0.01, 3.93, 38.45], [5.47, 1.11, 38.45], [1.65, 1.11, 38.46], [0.02, 2.05, 37.07], [0.02, 0.13, 35.71], [1.68, 3.01, 35.71], [-1.65, 3.01, 35.71], [3.56, 0.0, 35.87]], "relaxed_positions_A": [[1.77, 1.02, 7.64], [-0.01, 2.05, 9.43], [1.77, 1.02, 11.22], [0.0, 2.05, 14.7], [1.77, 1.02, 16.49], [0.0, 2.05, 18.29], [1.77, 1.02, 21.82], [0.0, 2.05, 23.61], [1.77, 1.02, 25.41], [0.01, 2.04, 28.86], [1.77, 1.02, 30.66], [0.01, 2.04, 32.45], [-0.0, 4.09, 7.64], [-1.78, 5.12, 9.43], [-0.01, 4.09, 11.22], [-1.77, 5.12, 14.7], [0.0, 4.09, 16.49], [-1.77, 5.12, 18.29], [0.0, 4.09, 21.82], [-1.77, 5.12, 23.61], [0.0, 4.09, 25.41], [-1.77, 5.11, 28.86], [0.01, 4.08, 30.66], [-1.77, 5.11, 32.44], [5.31, 1.02, 7.64], [3.54, 2.05, 9.43], [5.31, 1.02, 11.22], [3.55, 2.05, 14.7], [5.32, 1.02, 16.49], [3.55, 2.05, 18.29], [5.32, 1.02, 21.82], [3.55, 2.05, 23.61], [5.32, 1.02, 25.41], [3.55, 2.04, 28.86], [5.33, 1.02, 30.66], [3.55, 2.04, 32.44], [3.54, 4.09, 7.64], [1.77, 5.12, 9.43], [3.54, 4.09, 11.22], [1.77, 5.12, 14.7], [3.55, 4.09, 16.49], [1.77, 5.12, 18.29], [3.55, 4.09, 21.82], [1.77, 5.12, 23.61], [3.55, 4.09, 25.41], [1.78, 5.11, 28.86], [3.55, 4.09, 30.66], [1.78, 5.11, 32.44], [3.56, 4.1, 56.37], [0.01, 3.96, 56.28], [5.45, 1.1, 56.29], [1.66, 1.09, 56.29], [0.01, 2.05, 54.93], [0.01, 0.14, 53.58], [1.66, 3.0, 53.57], [-1.64, 3.0, 53.57], [0.01, 6.14, 53.41], [0.01, 2.04, 50.47], [3.55, 1.9, 50.35], [-1.63, 5.19, 50.35], [1.66, 5.19, 50.35], [0.01, 6.14, 48.99], [0.01, 4.24, 47.63], [5.2, 0.95, 47.63], [1.91, 0.95, 47.63], [3.56, 4.09, 47.5], [0.01, 6.14, 44.56], [3.55, 5.99, 44.43], [1.91, 3.14, 44.44], [5.2, 3.14, 44.43], [3.56, 4.09, 43.07], [3.56, 2.19, 41.71], [-1.89, 5.04, 41.71], [1.91, 5.04, 41.71], [0.01, 2.04, 41.59], [3.56, 4.09, 38.67], [0.01, 3.95, 38.55], [5.46, 1.1, 38.55], [1.66, 1.1, 38.55], [0.01, 2.05, 37.18], [0.01, 0.14, 35.83], [1.66, 3.0, 35.83], [-1.64, 3.0, 35.83], [3.56, -0.0, 35.87]], "largest_force_eV_per_A": 0.02}, "run_times": ["structure search with the learned potential PET-MAD and D3 (84 atoms): 121 s on 16 vCPUs (Intel Xeon).", "r²SCAN+rVV10 potentials and edges of a bulk crystal in our DFT code, 2 runs (6 to 9 atoms): 4 to 8 s each on 16 vCPUs (AMD EPYC).", "HSE06 band edges of a bulk crystal in our DFT code, 2 runs (6 to 9 atoms): 10 to 31 s each on 16 vCPUs (AMD EPYC, Intel Xeon).", "r²SCAN+rVV10 relaxation of a slab in our DFT code, 3 runs (36 to 84 atoms): 55 to 376 s each on 16 vCPUs (AMD EPYC, Intel Xeon).", "r²SCAN+rVV10 single point of a slab in our DFT code, 3 runs (36 to 84 atoms): 30 to 103 s each on 16 vCPUs (AMD EPYC)."]}